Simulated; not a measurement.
{"series": "Pairs of Y on a site of Hf with a defect on a site of O in polar Hf0.5Zr0.5O2 with its cations ordered, at the charge -1", "what_changes": "the partner", "about": "These values are gathered from the members' own records, and the series may have further members that aren't given here. A pair of members is compared in the methods that have both. The methods disagree on it if two put it in opposite orders, each by more than any stated margin, and it's otherwise too close to tell if one is within that margin. Signs are counted likewise. A percentage is null where the mean size is within the margin. Agreement between methods doesn't show that they're right.", "quantities": [{"quantity": "the relaxation volume with the Fermi level tied to the valence band's edge, in Å³", "methods_and_checks": ["Plane-wave PAW DFT, from supercells' stresses, with each method on its own lattice. Against measurements, and as a share of their mean size, HSE06 missed the volumes of 12 dopants in Si, Ge, GaAs and diamond by 20% on average, the pressure shifts of 16 levels in Si, Ge, GaAs and InP by 19%, and the traceless dipoles of 6 defects in Si and diamond by 26%, with every clear sign right. Most of those levels' shifts are largely the band's own. No other host was checked, and so no oxide or nitride."], "members": [{"member": "C on a site of O", "HSE06": 10.5, "DD-r²SCAN": 10.9, "r²SCAN": 10.9}, {"member": "a vacancy of O", "HSE06": 5.0, "DD-r²SCAN": 5.3, "r²SCAN": 5.2}], "agreement": {"margin": 0.7, "all methods": {"on_each_member's_sign": {"agree": 2, "disagree": 0}, "on_each_pair's_order": {"agree": 1, "disagree": 0}}, "DD-r²SCAN against HSE06": {"on_each_member's_sign": {"agree": 2, "disagree": 0}, "on_each_pair's_order": {"agree": 1, "disagree": 0}, "mean_difference": 0.35, "mean_absolute_difference_as_percent_of_the_mean_size": 4.5, "mean_absolute_difference_in_changes_between_members_as_percent_of_their_mean_size": 1.8}, "r²SCAN against HSE06": {"on_each_member's_sign": {"agree": 2, "disagree": 0}, "on_each_pair's_order": {"agree": 1, "disagree": 0}, "mean_difference": 0.3, "mean_absolute_difference_as_percent_of_the_mean_size": 3.9, "mean_absolute_difference_in_changes_between_members_as_percent_of_their_mean_size": 3.6}}}]}